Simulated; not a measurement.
{"series": "The cleavage of fcc crystals on (1 1 1), with Y on their sites, 1 in 4 cells", "what_changes": "the crystal", "about": "These values are gathered from the members' own records, and the series may have further members that aren't given here. A pair of members is compared in the methods that have both. The methods disagree on it if two put it in opposite orders, each by more than any stated margin, and it's otherwise too close to tell if one is within that margin. Signs are counted likewise. A percentage is null where the mean size is within the margin. Agreement between methods doesn't show that they're right.", "quantities": [{"quantity": "the change in the relaxed work of separation, in eV for each guest", "methods_and_checks": ["The work of separation is the energy to part the crystal at a cut, per unit area, and so is the sum of the two new faces' energies. The rigid one moves the two sides apart with no atom relaxed, and the traction is its slope with the opening. The relaxed work's change for each guest is the guest's energy on the new face less that in the crystal, which is the segregation energy in Rice and Wang's theory of embrittlement. A negative one weakens the crystal. The number of guests is fixed, as in a fast fracture, and every cell is neutral. r²SCAN relaxed a member in VASP 6.6.1 (a patched build), and any other functional is a single point on its structures, strained to its own lattice but for HSE06 and r²SCAN+rVV10. On the cases calculated so far, the main method missed its check against published measurements, most of them taken from abstracts or at second hand: against solutes' measured enthalpies of segregation to elements' surfaces, the sign was right in 63 of 69. The size was off by 85% (0.33 eV) at the median of 30, and typically 1.7 times the measured one, and the order was right in 87% of the pairs whose measurements differ by over 30%."], "members": [{"member": "Al", "r2SCAN": -0.48, "PBEsol": -0.15, "RPBE": -0.26, "r2SCAN+rVV10": -0.46}, {"member": "Cu"}, {"member": "Rh", "note": "From either of two starts, a single point for PBEsol's value kept under half the moments of the state that it repeats, so it may be another magnetic state's. From either of two starts, a single point for RPBE's value kept under half the moments of the state that it repeats, so it may be another magnetic state's. r²SCAN gave the host's atoms at the faces moments of up to 0.48 μB, though the crystal isn't a magnet. It tends to overstate metals' magnetism.", "r2SCAN": -1.37, "PBEsol": -1.48, "RPBE": -1.15, "r2SCAN+rVV10": -1.46}, {"member": "Ir", "r2SCAN": -1.84, "PBEsol": -1.81, "RPBE": -1.62, "r2SCAN+rVV10": -1.93}]}, {"quantity": "the change in the peak of the rigid traction, in per cent", "methods_and_checks": ["The work of separation is the energy to part the crystal at a cut, per unit area, and so is the sum of the two new faces' energies. The rigid one moves the two sides apart with no atom relaxed, and the traction is its slope with the opening. The relaxed work's change for each guest is the guest's energy on the new face less that in the crystal, which is the segregation energy in Rice and Wang's theory of embrittlement. A negative one weakens the crystal. The number of guests is fixed, as in a fast fracture, and every cell is neutral. r²SCAN relaxed a member in VASP 6.6.1 (a patched build), and any other functional is a single point on its structures, strained to its own lattice but for HSE06 and r²SCAN+rVV10. On the cases calculated so far, the main method missed its check against published measurements, most of them taken from abstracts or at second hand: against solutes' measured enthalpies of segregation to elements' surfaces, the sign was right in 63 of 69. The size was off by 85% (0.33 eV) at the median of 30, and typically 1.7 times the measured one, and the order was right in 87% of the pairs whose measurements differ by over 30%."], "members": [{"member": "Al", "r2SCAN": -8.8, "PBEsol": 3.4, "RPBE": -1.6, "r2SCAN+rVV10": -7.6}, {"member": "Cu"}, {"member": "Rh", "note": "From either of two starts, a single point for PBEsol's value kept under half the moments of the state that it repeats, so it may be another magnetic state's. From either of two starts, a single point for RPBE's value kept under half the moments of the state that it repeats, so it may be another magnetic state's. r²SCAN gave the host's atoms at the faces moments of up to 0.48 μB, though the crystal isn't a magnet. It tends to overstate metals' magnetism.", "r2SCAN": -15.8, "PBEsol": -16.2, "RPBE": -16.5, "r2SCAN+rVV10": -15.4}, {"member": "Ir", "r2SCAN": -14.2, "PBEsol": -13.7, "RPBE": -14.6, "r2SCAN+rVV10": -13.7}]}]}